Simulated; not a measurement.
{"material": "I-42d SiO₂(101) on I4/mcm TlInTe₂(100)", "family": "junctions of semiconductors and insulators", "design": {"substrate": "TlInTe2", "film": "SiO2 I-42d", "fit": 1}, "method": "One abrupt interface between two stoichiometric slabs in vacuum, at 0 K, with the film strained to the substrate. Indices are on the axes of each space group's standard setting. Each crystal was relaxed beforehand in r²SCAN+rVV10 in VASP. The learned potential PET-MAD ranked its faces and endings, and with D3 chose the arrangement, and but for magnetic metals and some other magnets set the film's thinning and inner displacements and each slab's far face, which DFT holds as they are. r²SCAN+rVV10 in our DFT code (PAW, 480 eV, dipole correction) relaxed up to 6 Å on each side of the interface, and the same atoms of each slab alone, for up to three pairs of endings. The values are those of the pair with the highest work of separation less the cost of its two cuts, which is the potential's less what the bare slabs gain in DFT. That pair's bare film is then compared, by its shape, with a table, made once beforehand, of the substrates that this library's calculations relaxed for the same cut of its face. Here the most like of them lies clearly above the lowest in a cell that tiles this one, of those with no more paired anions. So the film is also started from that lowest slab, strained to fit, and relaxed and run in the same way as the search's. It ends 1.46 J/m² lower, so the work of separation, the film's bare levels and the dipole are that film's. The field that carries the film's band edges to the interface in the joined cell is still fitted with the search's own film. Band edges are those of the unstrained bulk crystals in HSE06, plus any spin–orbit shift, lined up by the atoms' potentials in each slab's middle, and followed to the interface along any field there. The spin–orbit shifts of TlInTe₂ are HSE06's own, on that build. They're how far the whole zone's edges move, against the mean potential, when the coupling is turned on.", "check_against_measurements": {"summary": "The valence offsets were compared with published measurements on 103 pairs, whatever face was measured, and the conduction offsets on 40, many of them derived from measured gaps. They were 0.91 and 0.93 eV off (root mean square). Half of the valence offsets were within 0.38 eV, but 19 missed by over 1 eV, and the worst by 3.9 eV. Sorted afterwards, those with a face that is said to be made neutral by a partly filled plane, or with a warning of a field, did no better than predicting no change, and those with a gap of over 6 eV were about 1.2 eV off. The work and the dipole are unchecked. About a fifth of the library was added after this comparison: most of its magnets, ordered alloys and semimetals, every crystal of over 24 atoms, and those with Pr, Nd or a noble gas.", "properties": {"valence offset": {"bar": "missed, with a mean error in a change of 0.92 eV, against a bar of 0.35 and 1.76 for predicting no change", "least_change_taken_as_resolved": "0.95 eV"}, "conduction offset": {"bar": "missed, with a mean error in a change of 0.70 eV, against a bar of 0.35 and 1.42 for predicting no change", "least_change_taken_as_resolved": "0.95 eV"}}}, "known_limit": "Our DFT code often warns that a k-mesh, which is shifted off Γ, lacks the crystal's symmetry. For 107 bulk crystals with that warning, the HSE06 gaps were within 0.1 eV of VASP's. Its effect on the slabs is untested.", "warnings": ["Nothing tests how far the two crystals would react in time, or whether this interface could be grown. Other faces, endings or oxygen contents can give very different values."], "caution": "Some of these results are doubtful; see the notes after them.", "substrate": {"formula": "TlInTe2", "space_group": "I4/mcm", "lattice_lengths_A": [8.534, 8.534, 7.23], "face": "(100)", "cells_in_the_ending": 1, "outer_planes_before_relaxing": "Te₂, Tl₂In₂ at 1.5 Å", "on_the_relaxed_bare_face": "each element's outermost atom lies at a depth of 0.0 Å for Te, 1.5 Å for In and 1.7 Å for Tl", "hse06_gap_eV": 0.84, "r2scan_rvv10_gap_without_spin_orbit_coupling_eV": 0.71, "spin_orbit_coupling_included": true, "bare_ionisation_energy_eV": 5.48, "bare_electron_affinity_eV": 4.64}, "film": {"formula": "SiO2", "space_group": "I-42d", "lattice_lengths_A": [4.886, 4.886, 7.298], "face": "(101)", "cells_in_the_ending": 2, "outer_planes_before_relaxing": "O, Si₂O₂ at 1.6 Å, O₂ at 2.0 Å, Si₂O₂ at 2.5 Å", "on_the_relaxed_bare_face": "each element's outermost atom lies at a depth of 0.0 Å for O and 1.2 Å for Si", "note": "The lattice lengths are the unstrained crystal's, and the bare levels the strained film's.", "hse06_gap_eV": 7.83, "r2scan_rvv10_gap_without_spin_orbit_coupling_eV": 6.53, "spin_orbit_coupling_included": false, "bare_ionisation_energy_eV": 10.0, "bare_electron_affinity_eV": 2.17}, "fit": "6 cells of SiO₂(101) on 2 of TlInTe₂(100), with [10-1] along [010], in 123.4 Å² and 276 atoms; the film is strained by −1.3% and −2.8% in the plane and +0.6% along its normal", "values": {"valence_offset_eV": null, "conduction_offset_eV": null, "work_of_separation_J_per_m2": null, "shortest_distance_across_A": null, "interface_dipole_eV": null, "alignment": null}, "standard_errors": {"valence_offset_eV": null, "conduction_offset_eV": null, "interface_dipole_eV": null}, "definitions": {"valence_offset_eV": "The film's valence edge less the substrate's.", "conduction_offset_eV": "The film's conduction edge less the substrate's.", "work_of_separation_J_per_m2": "The energy to part the interface into two relaxed slabs, with the film still strained.", "shortest_distance_across_A": "The shortest distance between an atom of the substrate and one of the film.", "interface_dipole_eV": "How far joining raises the film's levels against the substrate's, from where a common vacuum level puts them.", "standard_errors": "Rough allowances for tied endings, a field in a slab, charge in r²SCAN's bands or a semimetal's gap on the k-mesh. They aren't statistical, and leave out the method's own error."}, "search": ["TlInTe₂ ends, before relaxing and in one cell of its face, in Te₂, Tl₂In₂ at 1.5 Å", "SiO₂(101) is made neutral by a partly filled outer plane, and ends, before relaxing and in 2 cells of its face, in O, Si₂O₂ at 1.6 Å, O₂ at 2.0 Å, Si₂O₂ at 2.5 Å"], "other_endings": null, "bonding": null, "structure": {"cell_A": [[0.0, 8.534, 0.0], [-14.46, 0.0, 0.0], [0.0, 0.0, 60.48]], "symbols": "Te Te Tl Tl In In Te Te Te Te Tl Tl In In Te Te Te Te Tl Tl In In Te Te Te Te Tl Tl In In Te Te Te Te Tl Tl In In Te Te Te Te Tl Tl In In Te Te Te Te Tl Tl In In Te Te Te Te Tl Tl In In Te Te Te Te Tl Tl In In Te Te Te Te Tl Tl In In Te Te Te Te Tl Tl In In Te Te Te Te Tl Tl In In Te Te O Si Si O O O O O O Si Si O O Si Si O O O O O O Si Si O O Si Si O O O O O O Si Si O O Si Si O O O O O O Si Si O O Si Si O O O O O O Si Si O O Si Si O O O O O O Si Si O O Si Si O O O O O O Si Si O O Si Si O O O O O O Si Si O O Si Si O O O O O O Si Si O O Si Si O O O O O O Si Si O O Si Si O O O O O O Si Si O O Si Si O O O O O O Si Si O O Si Si O O O O O O Si Si O O Si Si O O O O O O Si Si O O Si Si O O O O O O Si Si O", "substrate_atoms": 96, "positions_from_the_learned_potential_A": [[-3.62, 6.98, 7.31], [-7.24, 1.57, 7.31], [-5.42, 4.28, 9.03], [-1.81, 4.25, 9.03], [-5.43, 0.01, 8.78], [-1.81, 0.0, 8.78], [-3.62, 1.52, 10.38], [-7.23, 7.03, 10.38], [-0.0, 2.72, 11.65], [-3.62, 5.81, 11.65], [-1.81, 0.0, 13.18], [-5.42, 0.0, 13.18], [-1.81, 4.27, 13.18], [-5.42, 4.27, 13.18], [-7.23, 5.81, 14.72], [-3.62, 2.73, 14.72], [-3.62, 7.0, 15.91], [-7.23, 1.54, 15.91], [-5.42, 4.27, 17.45], [-1.81, 4.27, 17.45], [-5.42, 8.53, 17.45], [-1.81, 0.0, 17.45], [-3.62, 1.54, 18.99], [-7.23, 7.0, 18.99], [-0.0, 2.73, 20.18], [-3.62, 5.81, 20.18], [-1.81, 0.0, 21.72], [-5.42, 0.0, 21.72], [-1.81, 4.27, 21.72], [-5.42, 4.27, 21.72], [-7.23, 5.81, 23.26], [-3.62, 2.73, 23.26], [-3.62, 7.0, 24.45], [-7.23, 1.54, 24.45], [-5.42, 4.27, 25.99], [-1.81, 4.27, 25.99], [-5.42, 8.53, 25.99], [-1.81, 0.0, 25.99], [-3.61, 1.49, 27.52], [-7.25, 7.02, 27.54], [-14.35, 2.7, 28.68], [-3.62, 5.85, 28.61], [-1.61, 0.03, 31.08], [-5.5, 0.01, 31.1], [-1.94, 4.09, 29.98], [-5.29, 4.07, 29.98], [-6.84, 5.45, 31.89], [-3.6, 2.71, 31.66], [-10.85, 6.98, 7.31], [-0.01, 1.57, 7.31], [-12.65, 4.28, 9.03], [-9.04, 4.25, 9.03], [-12.66, 0.01, 8.78], [-9.04, 0.0, 8.78], [-10.85, 1.52, 10.38], [-0.0, 7.03, 10.38], [-7.23, 2.72, 11.65], [-10.85, 5.81, 11.65], [-9.04, 0.0, 13.18], [-12.65, 0.0, 13.18], [-9.04, 4.27, 13.18], [-12.65, 4.27, 13.18], [-14.46, 5.81, 14.72], [-10.85, 2.73, 14.72], [-10.85, 7.0, 15.91], [0.0, 1.54, 15.91], [-12.65, 4.27, 17.45], [-9.04, 4.27, 17.45], [-12.65, 8.53, 17.45], [-9.04, 0.0, 17.45], [-10.85, 1.54, 18.99], [0.0, 7.0, 18.99], [-7.23, 2.73, 20.18], [-10.85, 5.81, 20.18], [-9.04, 0.0, 21.72], [-12.65, 0.0, 21.72], [-9.04, 4.27, 21.72], [-12.65, 4.27, 21.72], [-14.46, 5.81, 23.26], [-10.85, 2.73, 23.26], [-10.85, 7.0, 24.45], [0.0, 1.54, 24.45], [-12.65, 4.27, 25.99], [-9.04, 4.27, 25.99], [-12.65, 8.53, 25.99], [-9.04, 0.0, 25.99], [-10.84, 1.6, 27.43], [-14.44, 7.01, 27.53], [-7.36, 2.68, 28.71], [-10.85, 5.8, 28.92], [-9.07, 0.1, 30.38], [-12.58, 0.09, 30.25], [-8.95, 4.29, 30.35], [-12.74, 4.26, 30.34], [-0.39, 5.43, 31.93], [-10.85, 2.95, 32.0], [-6.01, 8.04, 53.17], [-2.87, 3.49, 51.09], [-5.44, 7.77, 51.77], [-6.69, 2.35, 51.5], [-4.26, 6.65, 51.55], [-4.72, 0.57, 51.01], [-7.19, 4.95, 51.01], [-4.35, 3.17, 50.75], [-6.6, 7.43, 50.6], [-5.41, 1.9, 50.57], [-7.85, 6.45, 50.57], [-5.98, 2.03, 49.07], [-3.56, 6.25, 49.05], [-3.05, 6.19, 47.52], [-5.46, 1.92, 47.52], [-6.7, 5.09, 47.45], [-4.29, 0.83, 47.45], [-4.85, 3.32, 47.0], [-7.26, 7.59, 47.0], [-4.29, 5.82, 46.56], [-6.7, 1.55, 46.56], [-5.46, 4.72, 46.48], [-7.87, 0.46, 46.48], [-5.99, 4.64, 44.96], [-3.58, 0.38, 44.96], [-3.05, 0.3, 43.44], [-5.46, 4.57, 43.44], [-6.7, 7.73, 43.36], [-4.29, 3.47, 43.36], [-4.85, 5.96, 42.92], [-7.26, 1.7, 42.92], [-4.29, 8.46, 42.47], [-6.7, 4.2, 42.47], [-5.46, 7.36, 42.4], [-7.87, 3.1, 42.4], [-5.99, 7.28, 40.88], [-3.58, 3.02, 40.88], [-3.05, 2.94, 39.36], [-5.46, 7.21, 39.36], [-6.7, 1.84, 39.28], [-4.29, 6.11, 39.28], [-4.85, 0.07, 38.84], [-7.26, 4.34, 38.84], [-4.29, 2.58, 38.4], [-6.69, 6.82, 38.37], [-5.45, 1.48, 38.3], [-7.89, 5.74, 38.32], [-5.86, 1.47, 36.74], [-3.6, 5.42, 36.83], [-3.72, 5.72, 35.26], [-6.14, 1.45, 35.16], [-7.71, 4.5, 34.83], [-5.29, 0.32, 34.4], [-5.74, 2.87, 34.42], [-8.14, 7.13, 34.63], [-5.23, 5.44, 34.74], [-7.7, 1.17, 34.97], [-6.26, 4.36, 34.17], [-8.48, 0.09, 34.02], [-3.5, 8.13, 32.59], [-10.83, 8.04, 53.17], [-7.69, 3.49, 51.09], [-10.27, 7.77, 51.77], [-11.51, 2.35, 51.5], [-9.08, 6.65, 51.55], [-9.54, 0.57, 51.01], [-12.01, 4.95, 51.01], [-9.17, 3.17, 50.75], [-11.42, 7.43, 50.6], [-10.23, 1.9, 50.57], [-12.67, 6.45, 50.57], [-10.8, 2.03, 49.07], [-8.38, 6.25, 49.05], [-7.87, 6.19, 47.52], [-10.28, 1.92, 47.52], [-11.52, 5.09, 47.45], [-9.11, 0.83, 47.45], [-9.67, 3.32, 47.0], [-12.08, 7.59, 47.0], [-9.11, 5.82, 46.56], [-11.52, 1.55, 46.56], [-10.28, 4.72, 46.48], [-12.69, 0.46, 46.48], [-10.81, 4.64, 44.96], [-8.4, 0.38, 44.96], [-7.87, 0.3, 43.44], [-10.28, 4.57, 43.44], [-11.52, 7.73, 43.36], [-9.11, 3.47, 43.36], [-9.67, 5.96, 42.92], [-12.08, 1.7, 42.92], [-9.11, 8.46, 42.47], [-11.52, 4.2, 42.47], [-10.28, 7.36, 42.4], [-12.69, 3.1, 42.4], [-10.81, 7.28, 40.88], [-8.4, 3.02, 40.88], [-7.87, 2.94, 39.36], [-10.28, 7.21, 39.36], [-11.52, 1.84, 39.28], [-9.11, 6.11, 39.28], [-9.67, 0.07, 38.84], [-12.08, 4.34, 38.84], [-9.11, 2.56, 38.37], [-11.52, 6.87, 38.41], [-10.29, 1.45, 38.32], [-12.67, 5.75, 38.34], [-10.85, 1.11, 36.85], [-8.58, 5.75, 36.85], [-8.64, 5.76, 35.26], [-10.98, 1.35, 35.27], [-12.54, 4.58, 34.44], [-10.06, 0.38, 34.37], [-10.53, 2.91, 35.13], [-12.92, 7.17, 34.56], [-10.11, 5.44, 34.62], [-12.49, 1.2, 34.75], [-11.01, 4.16, 34.27], [-13.42, 0.09, 33.98], [-8.09, 0.22, 32.5], [-1.19, 8.04, 53.17], [-12.51, 3.49, 51.09], [-0.62, 7.77, 51.77], [-1.87, 2.35, 51.5], [-13.9, 6.65, 51.55], [-14.36, 0.57, 51.01], [-2.37, 4.95, 51.01], [-13.99, 3.17, 50.75], [-1.78, 7.43, 50.6], [-0.59, 1.9, 50.57], [-3.03, 6.45, 50.57], [-1.16, 2.03, 49.07], [-13.2, 6.25, 49.05], [-12.69, 6.19, 47.52], [-0.64, 1.92, 47.52], [-1.88, 5.09, 47.45], [-13.93, 0.83, 47.45], [-0.03, 3.32, 47.0], [-2.44, 7.59, 47.0], [-13.93, 5.82, 46.56], [-1.88, 1.55, 46.56], [-0.64, 4.72, 46.48], [-3.05, 0.46, 46.48], [-1.17, 4.64, 44.96], [-13.22, 0.38, 44.96], [-12.69, 0.3, 43.44], [-0.64, 4.57, 43.44], [-1.88, 7.73, 43.36], [-13.93, 3.47, 43.36], [-0.03, 5.96, 42.92], [-2.44, 1.7, 42.92], [-13.93, 8.46, 42.47], [-1.88, 4.2, 42.47], [-0.64, 7.36, 42.4], [-3.05, 3.1, 42.4], [-1.17, 7.28, 40.88], [-13.22, 3.02, 40.88], [-12.69, 2.94, 39.36], [-0.64, 7.21, 39.36], [-1.88, 1.84, 39.28], [-13.93, 6.11, 39.28], [-0.03, 0.07, 38.84], [-2.44, 4.34, 38.84], [-13.92, 2.57, 38.38], [-1.88, 6.83, 38.37], [-0.65, 1.48, 38.3], [-3.05, 5.72, 38.31], [-1.2, 1.51, 36.78], [-13.04, 5.68, 36.79], [-13.33, 5.78, 35.24], [-1.36, 1.47, 35.18], [-2.79, 4.71, 34.37], [-0.47, 0.28, 34.59], [-0.88, 2.88, 34.49], [-3.31, 7.25, 35.08], [-0.44, 5.46, 35.1], [-2.89, 1.23, 34.73], [-1.23, 4.41, 34.16], [-3.71, 8.49, 34.12], [-13.46, 0.21, 32.42]], "relaxed_positions_A": [[-3.62, 6.98, 7.31], [-7.24, 1.57, 7.31], [-5.42, 4.28, 9.03], [-1.81, 4.25, 9.03], [-5.43, 0.01, 8.78], [-1.81, 0.0, 8.78], [-3.62, 1.52, 10.38], [-7.23, 7.03, 10.38], [-0.0, 2.72, 11.65], [-3.62, 5.81, 11.65], [-1.81, 0.0, 13.18], [-5.42, 0.0, 13.18], [-1.81, 4.27, 13.18], [-5.42, 4.27, 13.18], [-7.23, 5.81, 14.72], [-3.62, 2.73, 14.72], [-3.62, 7.0, 15.91], [-7.23, 1.54, 15.91], [-5.42, 4.27, 17.45], [-1.81, 4.27, 17.45], [-5.42, 8.53, 17.45], [-1.81, 0.0, 17.45], [-3.62, 1.54, 18.99], [-7.23, 7.0, 18.99], [0.0, 2.73, 20.18], [-3.62, 5.81, 20.18], [-1.81, 0.0, 21.72], [-5.42, 0.0, 21.72], [-1.81, 4.27, 21.72], [-5.42, 4.27, 21.72], [-7.23, 5.81, 23.26], [-3.62, 2.73, 23.26], [-3.62, 7.0, 24.45], [-7.23, 1.54, 24.45], [-5.42, 4.27, 25.99], [-1.81, 4.27, 25.99], [-5.42, 8.53, 25.99], [-1.81, 0.0, 25.99], [-3.61, 1.49, 27.55], [-7.25, 7.02, 27.57], [-14.34, 2.67, 28.68], [-3.62, 5.9, 28.63], [-1.61, 0.04, 31.06], [-5.47, 0.02, 31.07], [-1.93, 4.09, 29.93], [-5.28, 4.06, 29.92], [-6.81, 5.47, 31.87], [-3.6, 2.71, 31.63], [-10.85, 6.98, 7.31], [-0.01, 1.57, 7.31], [-12.65, 4.28, 9.03], [-9.04, 4.25, 9.03], [-12.66, 0.01, 8.78], [-9.04, 0.0, 8.78], [-10.85, 1.52, 10.38], [-0.0, 7.03, 10.38], [-7.23, 2.72, 11.65], [-10.85, 5.81, 11.65], [-9.04, 0.0, 13.18], [-12.65, 0.0, 13.18], [-9.04, 4.27, 13.18], [-12.65, 4.27, 13.18], [-14.46, 5.81, 14.72], [-10.85, 2.73, 14.72], [-10.85, 7.0, 15.91], [0.0, 1.54, 15.91], [-12.65, 4.27, 17.45], [-9.04, 4.27, 17.45], [-12.65, 8.53, 17.45], [-9.04, 0.0, 17.45], [-10.85, 1.54, 18.99], [0.0, 7.0, 18.99], [-7.23, 2.73, 20.18], [-10.85, 5.81, 20.18], [-9.04, 0.0, 21.72], [-12.65, 0.0, 21.72], [-9.04, 4.27, 21.72], [-12.65, 4.27, 21.72], [-14.46, 5.81, 23.26], [-10.85, 2.73, 23.26], [-10.85, 7.0, 24.45], [0.0, 1.54, 24.45], [-12.65, 4.27, 25.99], [-9.04, 4.27, 25.99], [-12.65, 8.53, 25.99], [-9.04, 0.0, 25.99], [-10.84, 1.61, 27.44], [-14.44, 7.02, 27.56], [-7.36, 2.65, 28.7], [-10.85, 5.81, 28.91], [-9.05, 0.08, 30.36], [-12.58, 0.07, 30.25], [-8.94, 4.3, 30.31], [-12.74, 4.28, 30.31], [-0.42, 5.45, 31.91], [-10.84, 2.96, 31.97], [-6.0, 8.04, 53.15], [-2.86, 3.49, 51.08], [-5.44, 7.77, 51.75], [-6.68, 2.35, 51.49], [-4.25, 6.65, 51.53], [-4.71, 0.57, 50.99], [-7.18, 4.95, 51.0], [-4.35, 3.16, 50.73], [-6.59, 7.43, 50.58], [-5.4, 1.9, 50.55], [-7.84, 6.45, 50.55], [-5.97, 2.03, 49.05], [-3.56, 6.25, 49.03], [-3.04, 6.19, 47.5], [-5.45, 1.92, 47.5], [-6.69, 5.09, 47.43], [-4.28, 0.82, 47.43], [-4.85, 3.32, 46.98], [-7.26, 7.59, 46.98], [-4.28, 5.82, 46.54], [-6.69, 1.55, 46.54], [-5.45, 4.72, 46.46], [-7.86, 0.46, 46.46], [-5.98, 4.64, 44.94], [-3.57, 0.38, 44.94], [-3.04, 0.3, 43.42], [-5.45, 4.56, 43.42], [-6.69, 7.73, 43.34], [-4.28, 3.47, 43.34], [-4.85, 5.96, 42.9], [-7.26, 1.7, 42.9], [-4.28, 8.46, 42.45], [-6.69, 4.19, 42.45], [-5.45, 7.36, 42.38], [-7.86, 3.1, 42.38], [-5.98, 7.28, 40.86], [-3.57, 3.02, 40.86], [-3.04, 2.94, 39.34], [-5.45, 7.21, 39.34], [-6.69, 1.84, 39.26], [-4.28, 6.11, 39.26], [-4.85, 0.07, 38.82], [-7.26, 4.34, 38.82], [-4.29, 2.59, 38.39], [-6.69, 6.82, 38.36], [-5.45, 1.48, 38.28], [-7.88, 5.74, 38.29], [-5.85, 1.47, 36.72], [-3.6, 5.41, 36.81], [-3.72, 5.72, 35.24], [-6.14, 1.45, 35.14], [-7.73, 4.5, 34.78], [-5.29, 0.31, 34.38], [-5.75, 2.87, 34.41], [-8.14, 7.15, 34.63], [-5.25, 5.44, 34.76], [-7.71, 1.17, 34.96], [-6.27, 4.36, 34.13], [-8.49, 0.1, 34.01], [-3.49, 8.1, 32.58], [-10.82, 8.04, 53.15], [-7.68, 3.49, 51.08], [-10.26, 7.77, 51.75], [-11.5, 2.35, 51.49], [-9.07, 6.65, 51.53], [-9.53, 0.57, 50.99], [-12.0, 4.95, 51.0], [-9.17, 3.16, 50.73], [-11.41, 7.43, 50.58], [-10.22, 1.9, 50.55], [-12.66, 6.45, 50.55], [-10.79, 2.03, 49.05], [-8.38, 6.25, 49.03], [-7.86, 6.19, 47.5], [-10.27, 1.92, 47.5], [-11.51, 5.09, 47.43], [-9.1, 0.82, 47.43], [-9.67, 3.32, 46.98], [-12.08, 7.59, 46.98], [-9.1, 5.82, 46.54], [-11.51, 1.55, 46.54], [-10.27, 4.72, 46.46], [-12.68, 0.46, 46.46], [-10.8, 4.64, 44.94], [-8.39, 0.38, 44.94], [-7.86, 0.3, 43.42], [-10.27, 4.56, 43.42], [-11.51, 7.73, 43.34], [-9.1, 3.47, 43.34], [-9.67, 5.96, 42.9], [-12.08, 1.7, 42.9], [-9.1, 8.46, 42.45], [-11.51, 4.19, 42.45], [-10.27, 7.36, 42.38], [-12.68, 3.1, 42.38], [-10.8, 7.28, 40.86], [-8.39, 3.02, 40.86], [-7.86, 2.94, 39.34], [-10.27, 7.21, 39.34], [-11.51, 1.84, 39.26], [-9.1, 6.11, 39.26], [-9.67, 0.07, 38.82], [-12.08, 4.34, 38.82], [-9.11, 2.56, 38.36], [-11.52, 6.87, 38.4], [-10.28, 1.45, 38.29], [-12.66, 5.75, 38.31], [-10.85, 1.12, 36.83], [-8.57, 5.74, 36.83], [-8.64, 5.76, 35.23], [-10.98, 1.35, 35.25], [-12.55, 4.58, 34.42], [-10.07, 0.38, 34.36], [-10.55, 2.92, 35.12], [-12.93, 7.16, 34.54], [-10.12, 5.45, 34.61], [-12.5, 1.19, 34.76], [-11.01, 4.16, 34.23], [-13.43, 0.09, 33.97], [-8.08, 0.23, 32.49], [-1.18, 8.04, 53.15], [-12.5, 3.49, 51.08], [-0.62, 7.77, 51.75], [-1.86, 2.35, 51.49], [-13.89, 6.65, 51.53], [-14.35, 0.57, 50.99], [-2.36, 4.95, 51.0], [-13.99, 3.16, 50.73], [-1.77, 7.43, 50.58], [-0.58, 1.9, 50.55], [-3.02, 6.45, 50.55], [-1.15, 2.03, 49.05], [-13.2, 6.25, 49.03], [-12.68, 6.19, 47.5], [-0.63, 1.92, 47.5], [-1.87, 5.09, 47.43], [-13.92, 0.82, 47.43], [-0.03, 3.32, 46.98], [-2.44, 7.59, 46.98], [-13.92, 5.82, 46.54], [-1.87, 1.55, 46.54], [-0.63, 4.72, 46.46], [-3.04, 0.46, 46.46], [-1.16, 4.64, 44.94], [-13.21, 0.38, 44.94], [-12.68, 0.3, 43.42], [-0.63, 4.56, 43.42], [-1.87, 7.73, 43.34], [-13.92, 3.47, 43.34], [-0.03, 5.96, 42.9], [-2.44, 1.7, 42.9], [-13.92, 8.46, 42.45], [-1.87, 4.19, 42.45], [-0.63, 7.36, 42.38], [-3.04, 3.1, 42.38], [-1.16, 7.28, 40.86], [-13.21, 3.02, 40.86], [-12.68, 2.94, 39.34], [-0.63, 7.21, 39.34], [-1.87, 1.84, 39.26], [-13.92, 6.11, 39.26], [-0.03, 0.07, 38.82], [-2.44, 4.34, 38.82], [-13.92, 2.57, 38.37], [-1.88, 6.83, 38.36], [-0.64, 1.48, 38.27], [-3.05, 5.72, 38.29], [-1.2, 1.51, 36.76], [-13.04, 5.68, 36.77], [-13.34, 5.77, 35.21], [-1.37, 1.47, 35.16], [-2.8, 4.72, 34.35], [-0.48, 0.27, 34.58], [-0.89, 2.88, 34.48], [-3.33, 7.25, 35.07], [-0.45, 5.44, 35.1], [-2.9, 1.23, 34.72], [-1.24, 4.41, 34.14], [-3.72, 8.49, 34.1], [-13.47, 0.23, 32.41]], "largest_force_eV_per_A": 0.029}, "notes_on_the_results": {"warnings": ["The slab of SiO₂ carries a field. The values are less sure for that.", "Alone, the slab of SiO₂ has states deep in its gap, as a face that isn't fully reconstructed does. Its bare levels, the dipole and the work may therefore be far from a real surface's, and so may the line-up where the crystals hardly bond.", "The joined cell has rearranged, moving an atom of O in SiO₂ by 1.3 Å, and another search could end elsewhere.", "Alone, the slab of SiO₂ has rearranged, moving an atom of Si by 2.1 Å. Its bare levels are that slab's, and the work is measured against it.", "The joined cell is the search's own, and wasn't started again from the lower bare film, so it may not be the lowest. A lower one would have a higher work, and could have another line-up and dipole.", "The comparison with measurements had each search's own bare slabs and joined cell, so it doesn't test a work that is found this way.", "The comparison with measurements had no search of the whole zone, and took every spin–orbit shift from r²SCAN, so it doesn't test how the edges of TlInTe₂ are found here."], "why_null": "Values of valence_offset_eV, conduction_offset_eV, work_of_separation_J_per_m2, interface_dipole_eV, alignment, shortest_distance_across_A, other_endings and bonding that aren't known to be sound are left out."}, "run_times": ["structure search with the learned potential PET-MAD and D3 (276 atoms): 1,292 s on 16 vCPUs (Intel Xeon).", "r²SCAN+rVV10 potentials and edges of a bulk crystal in our DFT code, 2 runs (6 to 8 atoms): 6 to 8 s each on 16 vCPUs (AMD EPYC, Intel Xeon).", "HSE06 band edges of a bulk crystal in our DFT code, 2 runs (6 to 8 atoms): 8 to 12 s each on 16 vCPUs (AMD EPYC).", "r²SCAN+rVV10 relaxation of a slab in our DFT code, 5 runs (96 to 276 atoms): 248 to 2,199 s each on 16 vCPUs (AMD EPYC, Intel Xeon).", "r²SCAN+rVV10 single point of a slab in our DFT code, 2 runs (276 atoms): 297 to 566 s each on 60 vCPUs (Intel Xeon).", "r²SCAN+rVV10 single point of a slab in our DFT code, 3 runs (96 to 180 atoms): 156 to 221 s each on 16 vCPUs (Intel Xeon).", "r²SCAN+rVV10 relaxation of the film that starts from the table's slab in our DFT code (180 atoms): 311 s on 16 vCPUs (Intel Xeon).", "r²SCAN+rVV10 single point of the film that starts from the table's slab in our DFT code (180 atoms): 466 s on 16 vCPUs (Intel Xeon).", "HSE06 band edges of TlInTe₂, at listed points and over the zone, in our DFT code (8 atoms): 14 s on 16 vCPUs (Intel Xeon).", "HSE06 band edges of TlInTe₂ over the zone, without and with spin–orbit coupling, each started from r²SCAN, in our DFT code (8 atoms): 104 s on 16 vCPUs (Intel Xeon).", "HSE06 band edges of SiO₂, at listed points and over the zone, in our DFT code (6 atoms): 9 s on 16 vCPUs (AMD EPYC)."]}